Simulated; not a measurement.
{"title": "Ordered monolayers of R–NH₂ (R = octadecyl) on bare WC(0001), ending in W", "method": "Plane-wave PAW DFT in VASP 6.6.1, at 0 K with no vibrations. rev-vdW-DF2 relaxed the structures, and r²SCAN+rVV10, optB88-vdW and BEEF-vdW are single points on those. The three vdW-DFs use VASP's recommended PAW datasets at 500 eV, and r²SCAN+rVV10 harder ones at 600 eV. The single points have real-space projectors, a dipole correction and on a metal a finer mesh of k-points than the relaxations. Smearing is Gaussian, of 0.15 eV on a metal and otherwise 0.03, and energies are extrapolated to none. At each density, rigid molecules with extended chains were packed from random starts, the learned potential PET-MAD-S with D3 relaxed and varied the best of those, and DFT relaxed the lowest few. The free molecule is the lowest of up to four conformers, with its chain extended.", "known_errors": "This kind of calculation missed our marks against measured monolayers, each of which was compared at its measured density, or else at the one with the lowest energy per molecule. For 33 layers the change of work function was off by 0.5 to 0.6 eV (69 to 87%, by the functional), mostly too negative, which is about as poor as guessing one value. Only 8 of those were measured from a clean face, and there rev-vdW-DF2 was off by 0.4 eV (56%). The tilts of 22 were off by 23° (109%), mostly too large. The thicknesses of 13 were off by 18%, and the densities of 18 by 19%, both mostly too small. The energies are unchecked. A second, harder search of 55 random layers found a packing over 0.1 eV lower for 3 of them, by up to 0.3 eV (16%). It moved their changes of work function, which depend strongly on the packing, by about 0.14 eV (12%) on average, and by up to 1.6 eV. Finer k-points moved 16 layers' energies by at most 0.02 eV (0.3% on average). The layer is a perfect crystal with at most three molecules in its cell, on a flat face. So small a cell can space the heads unevenly, which overstates a layer's crowding. A real layer has disordered chains, domains and pinholes, and may rebuild the face, as thiolates do on Cu, Ag and Au by binding adatoms. The search started from the stated form of the head, with acidic protons free to move, so another form may be lower. No barrier to forming the layer, or to its falling apart, was calculated. The energies leave out the entropy that a gas loses on binding, and any solvent, so they don't by themselves say which density forms. ", "face": {"name": "bare WC(0001), ending in W", "made": "The slab was cut from the bulk crystal, with 7 atomic layers, and W outermost on both sides. The lowest 3 are held at the bulk's places. It keeps the lattice constants of r²SCAN+rVV10, and was relaxed again in each layer's own cell."}, "molecule": {"formula": "C₁₈H₃₉N", "smiles": "NCCCCCCCCCCCCCCCCCC", "R": "octadecyl"}, "equation": "R–NH₂ → RNH₂*", "notation": "* marks what is on the face, and a negative energy is downhill from the clean face and the gas. A tilt is from the face's normal, and the thickness runs from the clean face's highest atom to each molecule's highest, both other than H, and is averaged over the cell's molecules. The change of work function is that of the vacuum level over the face, against that under the slab.", "layers": [{"molecules_per_nm²": 5.47, "area_per_molecule_Å²": 18.3, "molecules_in_the_cell": 2, "k_points": "6×9", "energy_of_the_equation_per_molecule_eV": {"rev-vdW-DF2": -2.5, "r²SCAN+rVV10": -2.53, "optB88-vdW": -3.1, "BEEF-vdW": -1.86}, "energy_per_area_in_rev-vdW-DF2_eV_per_nm²": -13.6, "change_of_work_function_eV": {"rev-vdW-DF2": -3.06, "r²SCAN+rVV10": -3.22, "optB88-vdW": -3.06, "BEEF-vdW": -3.01}, "work_function_of_the_clean_slab_eV": {"rev-vdW-DF2": 5.15, "r²SCAN+rVV10": 5.15, "optB88-vdW": 5.08, "BEEF-vdW": 5.09}, "tilt_of_each_tail_degrees": [15, 15], "thickness_Å": 24.5, "gauche_bonds_within_the_cell's_tails": 0, "each_molecule's_bonds_to_the_face_Å": ["N–W 2.34", "N–W 2.35"], "packings_relaxed_with_the_potential": 80, "DFT's_other_packings_above_it_eV_per_molecule": [0.04, 0.07]}, {"molecules_per_nm²": 4.55, "area_per_molecule_Å²": 22.0, "molecules_in_the_cell": 1, "k_points": "9×9", "energy_of_the_equation_per_molecule_eV": {"rev-vdW-DF2": -2.58, "r²SCAN+rVV10": -2.66, "optB88-vdW": -3.18, "BEEF-vdW": -1.84}, "energy_per_area_in_rev-vdW-DF2_eV_per_nm²": -11.8, "change_of_work_function_eV": {"rev-vdW-DF2": -2.82, "r²SCAN+rVV10": -2.98, "optB88-vdW": -2.82, "BEEF-vdW": -2.78}, "work_function_of_the_clean_slab_eV": {"rev-vdW-DF2": 5.14, "r²SCAN+rVV10": 5.15, "optB88-vdW": 5.07, "BEEF-vdW": 5.09}, "tilt_of_each_tail_degrees": [39], "thickness_Å": 20.4, "gauche_bonds_within_the_cell's_tails": 0, "each_molecule's_bonds_to_the_face_Å": ["N–W 2.32"], "packings_relaxed_with_the_potential": 58, "DFT's_other_packings_above_it_eV_per_molecule": [0.03, 0.08]}, {"molecules_per_nm²": 3.9, "area_per_molecule_Å²": 25.6, "molecules_in_the_cell": 2, "k_points": "4×8", "energy_of_the_equation_per_molecule_eV": {"rev-vdW-DF2": -2.62, "r²SCAN+rVV10": -2.72, "optB88-vdW": -3.24, "BEEF-vdW": -1.86}, "energy_per_area_in_rev-vdW-DF2_eV_per_nm²": -10.2, "change_of_work_function_eV": {"rev-vdW-DF2": -2.54, "r²SCAN+rVV10": -2.68, "optB88-vdW": -2.54, "BEEF-vdW": -2.5}, "work_function_of_the_clean_slab_eV": {"rev-vdW-DF2": 5.18, "r²SCAN+rVV10": 5.15, "optB88-vdW": 5.1, "BEEF-vdW": 5.11}, "tilt_of_each_tail_degrees": [48, 48], "thickness_Å": 17.4, "gauche_bonds_within_the_cell's_tails": 0, "each_molecule's_bonds_to_the_face_Å": ["N–W 2.33", "N–W 2.34"], "packings_relaxed_with_the_potential": 80, "DFT's_other_packings_above_it_eV_per_molecule": [0.04, 0.17]}], "between_the_densities": {"molecules_per_nm²_with_the_lowest_energy_per_molecule": {"rev-vdW-DF2": 3.9, "r²SCAN+rVV10": 3.9, "optB88-vdW": 3.9, "BEEF-vdW": 3.9}, "one_density_is_within_0.05_eV_of_the_lowest_in_every_method": true, "energy_of_each_added_molecule_eV": {"from 3.90 to 4.55 per nm²": {"rev-vdW-DF2": -2.3, "r²SCAN+rVV10": -2.3, "optB88-vdW": -2.9, "BEEF-vdW": -1.7}, "from 4.55 to 5.47 per nm²": {"rev-vdW-DF2": -2.1, "r²SCAN+rVV10": -1.9, "optB88-vdW": -2.7, "BEEF-vdW": -1.9}}, "note": "An added molecule's energy is a small difference between two layers, which magnifies their errors several times."}, "structure_of_one_layer": {"molecules_per_nm²": 4.55, "cell_Å": [[-2.518, -4.361, 0.0], [2.518, -4.361, 0.0], [0.0, 0.0, 54.0]], "atoms_Å": ["W 0.00 -5.81 1.00 held", "C -0.84 -1.45 2.42 held", "W 0.00 -5.81 3.83 held", "C -0.84 -1.45 5.26", "W 0.00 -5.81 6.68", "C -0.83 -1.47 8.12", "W 0.00 -5.82 9.47", "W 0.00 -2.91 1.00 held", "C 1.68 -2.91 2.42 held", "W 0.00 -2.91 3.83 held", "C 1.68 -2.91 5.26", "W 0.00 -2.91 6.68", "C 1.66 -2.90 8.12", "W 0.00 -2.91 9.54", "W 0.00 0.00 1.00 held", "C -0.84 -4.36 2.42 held", "W 0.00 0.00 3.83 held", "C -0.84 -4.36 5.26", "W -0.00 0.00 6.68", "C -0.83 -4.35 8.12", "W 0.00 0.00 9.47", "N 0.08 -2.83 11.86", "C 0.86 -3.81 12.63", "C 1.22 -3.38 14.05", "C 2.17 -4.38 14.71", "C 2.68 -3.93 16.07", "C 3.66 -4.91 16.70", "C 4.22 -4.44 18.04", "C 5.19 -5.44 18.67", "C 5.77 -4.96 20.00", "C 6.74 -5.95 20.63", "C 7.33 -5.46 21.95", "C 8.31 -6.46 22.58", "C 8.89 -5.97 23.91", "C 9.86 -6.96 24.54", "C 10.43 -6.47 25.88", "C 11.39 -7.47 26.52", "C 11.94 -7.00 27.87", "C 12.90 -8.00 28.51", "C 13.43 -7.54 29.87", "H -0.90 -2.79 12.16", "H 0.48 -1.88 11.97", "H 1.79 -3.99 12.05", "H 0.31 -4.77 12.60", "H 1.70 -2.39 14.01", "H 0.30 -3.25 14.66", "H 3.03 -4.55 14.03", "H 1.66 -5.36 14.80", "H 1.83 -3.76 16.76", "H 3.18 -2.94 15.97", "H 4.50 -5.10 16.00", "H 3.16 -5.90 16.83", "H 3.38 -4.25 18.74", "H 4.73 -3.47 17.90", "H 6.02 -5.64 17.97", "H 4.68 -6.41 18.82", "H 6.28 -3.99 19.85", "H 4.94 -4.75 20.71", "H 6.23 -6.92 20.79", "H 7.56 -6.16 19.92", "H 7.85 -4.50 21.79", "H 6.51 -5.25 22.66", "H 7.79 -7.43 22.74", "H 9.13 -6.67 21.87", "H 8.07 -5.76 24.62", "H 9.40 -5.00 23.75", "H 10.69 -7.18 23.84", "H 9.34 -7.92 24.70", "H 9.60 -6.26 26.57", "H 10.95 -5.51 25.73", "H 10.88 -8.44 26.65", "H 12.24 -7.66 25.83", "H 11.11 -6.80 28.56", "H 12.46 -6.03 27.74", "H 12.39 -8.97 28.62", "H 13.75 -8.19 27.82", "H 12.60 -7.40 30.58", "H 13.96 -6.58 29.79", "H 14.13 -8.27 30.31"]}, "run_times": ["rev-vdW-DF2 relaxation of a molecule in VASP, with the learned potential PET-MAD-S choosing the steps, 2 runs (58 atoms): 467 to 495 s each on 32 vCPUs (AMD EPYC).", "single points of a molecule in VASP, in rev-vdW-DF2, optB88-vdW, BEEF-vdW (58 atoms): 461 s on 32 vCPUs (AMD EPYC).", "single points of a molecule in VASP, in r²SCAN+rVV10 (58 atoms): 605 s on 32 vCPUs (AMD EPYC).", "search over packings with the learned potential PET-MAD-S and D3, 2 runs (151 to 165 atoms): 734 to 1,284 s each on 32 vCPUs (AMD EPYC).", "rev-vdW-DF2 relaxation in VASP, with the learned potential PET-MAD-S choosing the steps, 10 runs (79 to 165 atoms): 2,189 to 12,323 s each on 32 vCPUs (AMD EPYC, Intel Xeon).", "rev-vdW-DF2 relaxation in VASP, with the learned potential PET-MAD-S choosing the steps, 7 runs (21 to 49 atoms): 785 to 4,371 s each on 16 vCPUs (AMD EPYC, Intel Xeon).", "single points in VASP, in rev-vdW-DF2, optB88-vdW, BEEF-vdW, 4 runs (79 to 165 atoms): 2,458 to 8,148 s each on 32 vCPUs (AMD EPYC, Intel Xeon).", "single points in VASP, in r²SCAN+rVV10, 6 runs (21 to 165 atoms): 2,407 to 20,755 s each on 32 vCPUs (AMD EPYC, Intel Xeon).", "single points in VASP, in rev-vdW-DF2, with spin, 3 runs (79 to 165 atoms): 1,083 to 2,567 s each on 32 vCPUs (AMD EPYC, Intel Xeon).", "single points in VASP, in rev-vdW-DF2, optB88-vdW, BEEF-vdW, 4 runs (21 to 49 atoms): 1,746 to 7,541 s each on 16 vCPUs (AMD EPYC).", "search over packings with the learned potential PET-MAD-S and D3 (79 atoms): 394 s on 16 vCPUs (AMD EPYC)."]}